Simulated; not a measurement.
{"formula": "CaC18", "space_group": "P-62m", "property": "plasma frequency and Fermi velocity", "method": {"name": "r²SCAN+rVV10", "program": "The DFT code and BoltzTraP2 26.3.1", "known_error": "In our tests on 28 metals, its plasma frequencies missed the measured ones by 13% in the median and were mostly too high, most of all in the magnets Fe and FeSn, at 1.7 and 2.6 times the measured."}, "notes": ["BoltzTraP2 interpolated the bands from 260 irreducible k-points. The sums over the Fermi surface are at 300 K, without spin–orbit coupling. The plasma frequency is Drude's, unscreened. All electrons are taken to have one mean free path λ, which isn't calculated. Correlations that make electrons heavier are left out."], "values": {"plasma_frequency_eV": 4.38, "rms_fermi_velocity_1e5_m_per_s": 7.29, "resistivity_times_mean_free_path_1e-16_ohm_m2": 19.1, "lowest_plasma_frequency_eV": 0.27, "highest_plasma_frequency_eV": 5.36, "resistivity_times_mean_free_path_along_best_axis_1e-16_ohm_m2": 12.8, "resistivity_times_mean_free_path_along_worst_axis_1e-16_ohm_m2": null}, "structure": {"cell": {"a": 4.275, "c": 11.142}, "sites": [["Ca", "1a", 0, 0, 0], ["C", "1b", 0, 0, 0.5], ["C", "2d", "1/3", "2/3", 0.5], ["C", "3g", 0.3333, 0, 0.5], ["C", "6i", 0.3331, 0, 0.2032], ["C", "6i", 0.6669, 0, 0.2032]], "relaxed_in": "r²SCAN+rVV10", "starting_structure": "a guess, made by putting other elements into another crystal's structure, and relaxing or resizing it with learned potentials"}, "ground_state": {"method": "r²SCAN+rVV10", "program": "dft", "energy_above_hull_meV_per_atom": 20, "magnetic_order": "none"}, "notes_on_the_results": {"notes": ["The plasma frequency is 5.36 eV in the ab plane and 0.27 along c, with a root mean square of 4.38. On their own k-mesh, these sums have 0.13 states per eV and atom at the Fermi level.", "The resistivity times λ is 12.8 × 10⁻¹⁶ Ω m² in the ab plane and 3300 along c, with a harmonic mean of 19.1. A product of over 999 isn't given as a value, since it is only rough, and the k-mesh's noise can make it far too low."]}, "run_times": {"this_property": ["r²SCAN+rVV10 single point with band energies, 5 runs (19 atoms, 324 k-points): from 9 s (bands at 48 k-points) to 17 s (bands at 320 k-points) on 16 vCPUs (AMD EPYC), summing to 68 s.", "BoltzTraP2, band interpolation and Boltzmann transport, 3 runs (19 atoms, 7 bands): from 6 s (108 irreducible k-points) to 10 s (260 irreducible k-points) on 4 vCPUs (AMD EPYC), summing to 24 s.", "Together these used 20 vCPU-minutes."]}}